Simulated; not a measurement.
{"material": "amorphous Si₇₂Mg₂₈ oxynitride with 21% N", "family": "silicate, aluminate and oxynitride glasses", "design": {"Al": 0, "Mg": 28, "Sr": 0, "La": 0, "Y": 0, "Sc": 0, "Ta": 0, "Ti": 0, "nitrogen": 21}, "nominal_atomic_percent": {"Si": 28.16, "Mg": 10.95, "O": 48.1, "N": 12.79}, "method": "One small cell of this glass, which a learned potential quenched from the melt. r²SCAN in the DFT code relaxed the atoms without spin, in a cell whose volume the potential had set, and HSE06 was run on the result. A gap lies between a cell's highest filled and lowest empty levels at Γ, so tail and defect states count. The formation energy is from the elements' crystals and O₂ and N₂ molecules, with no correction. The quench is many orders of magnitude faster than any real melt's, and the glass has no hydrogen or pores, so a deposited film may be denser or lighter. This composition may crystallise, unmix or lose nitrogen when it is really melted.", "check_against_measurements": "None of these values has been checked against measurements.", "atoms_in_the_cell": {"Mg": 8, "N": 10, "O": 37, "Si": 22}, "shows_crystalline_order": false, "formation_energy_ev_per_atom": -2.487, "r2scan_gap_ev": 4.195, "hse06_gap_ev": 5.142, "relaxation": {"converged": true, "steps": 5, "energy_change_ev": -0.1, "largest_force_left_ev_per_angstrom": 0.054}, "structure_from_the_learned_potential": {"cubic_cell_side_angstrom": 9.939, "positions_angstrom": {"Mg": [[2.79, 0.987, 5.747], [6.771, 5.758, 3.397], [6.394, 6.547, 9.056], [8.125, 3.063, 4.243], [4.706, 5.011, 0.994], [3.691, 5.725, 8.12], [7.607, 0.03, 4.583], [2.775, 7.584, 5.958]], "N": [[1.515, 2.597, 9.528], [7.005, 0.006, 0.88], [3.756, 7.7, 4.161], [2.284, 2.488, 4.457], [7.572, 8.151, 8.74], [7.497, 7.535, 2.485], [8.836, 6.154, 6.998], [8.099, 4.449, 2.47], [5.367, 9.67, 8.294], [9.343, 1.677, 1.099]], "O": [[1.713, 9.343, 5.527], [6.862, 8.344, 6.213], [3.737, 0.588, 3.521], [2.685, 0.728, 7.82], [6.536, 5.217, 0.438], [4.616, 9.676, 5.716], [8.876, 3.974, 9.8], [4.022, 1.485, 9.82], [0.803, 0.049, 9.518], [1.869, 6.421, 7.616], [0.775, 4.192, 1.584], [0.111, 4.074, 4.042], [0.829, 6.98, 5.404], [0.168, 1.628, 7.381], [4.994, 8.36, 1.529], [6.265, 5.422, 7.492], [9.35, 8.806, 6.717], [7.312, 4.732, 5.087], [9.802, 8.861, 1.656], [1.183, 4.445, 6.198], [6.004, 9.361, 3.545], [6.816, 2.685, 0.92], [7.741, 1.018, 8.341], [8.167, 3.49, 7.263], [0.038, 6.484, 2.762], [7.666, 1.43, 3.152], [3.237, 2.818, 1.863], [2.914, 6.791, 1.741], [2.502, 5.252, 4.006], [4.884, 5.521, 2.869], [4.486, 6.623, 9.659], [1.658, 0.781, 2.139], [3.144, 8.888, 9.767], [3.716, 4.138, 9.511], [4.377, 7.439, 7.072], [8.096, 1.528, 5.674], [9.266, 8.741, 4.146]], "Si": [[0.345, 8.552, 5.429], [7.563, 4.913, 6.699], [1.224, 1.24, 8.515], [4.458, 9.191, 4.096], [8.169, 7.788, 7.227], [3.118, 2.8, 0.206], [9.699, 4.894, 2.661], [8.484, 1.901, 7.182], [6.469, 8.765, 2.03], [3.51, 6.322, 3.257], [7.684, 1.449, 1.545], [0.631, 5.915, 6.699], [0.449, 0.321, 1.155], [2.687, 1.737, 2.991], [0.164, 3.117, 0.514], [9.11, 7.853, 2.697], [6.969, 9.701, 9.078], [7.59, 4.129, 0.894], [3.857, 0.166, 8.934], [5.354, 8.688, 6.867], [3.807, 7.694, 0.695], [1.643, 4.016, 4.675]]}}, "structure_relaxed_by_dft": {"cubic_cell_side_angstrom": 9.939, "positions_angstrom": {"Mg": [[2.772, 0.97, 5.733], [6.786, 5.725, 3.422], [6.434, 6.505, 9.086], [8.135, 3.063, 4.228], [4.703, 4.991, 1.006], [3.681, 5.754, 8.141], [7.603, 0.031, 4.591], [2.749, 7.577, 5.949]], "N": [[1.515, 2.591, 9.535], [6.99, 0.005, 0.878], [3.755, 7.716, 4.162], [2.295, 2.509, 4.463], [7.581, 8.13, 8.757], [7.499, 7.525, 2.462], [8.83, 6.144, 6.998], [8.12, 4.426, 2.463], [5.362, 9.647, 8.286], [9.326, 1.691, 1.073]], "O": [[1.687, 9.343, 5.52], [6.851, 8.342, 6.22], [3.726, 0.599, 3.514], [2.677, 0.726, 7.819], [6.529, 5.199, 0.476], [4.617, 9.694, 5.704], [8.868, 4.0, 9.802], [4.015, 1.48, 9.835], [0.811, 0.035, 9.522], [1.871, 6.432, 7.604], [0.791, 4.199, 1.572], [0.128, 4.108, 4.036], [0.831, 6.983, 5.409], [0.164, 1.623, 7.392], [4.991, 8.345, 1.537], [6.27, 5.424, 7.5], [9.332, 8.791, 6.706], [7.312, 4.702, 5.113], [9.802, 8.887, 1.651], [1.2, 4.454, 6.209], [6.006, 9.368, 3.535], [6.803, 2.681, 0.923], [7.742, 1.0, 8.344], [8.163, 3.477, 7.289], [0.047, 6.494, 2.76], [7.679, 1.418, 3.146], [3.26, 2.849, 1.862], [2.918, 6.788, 1.736], [2.529, 5.276, 4.026], [4.891, 5.529, 2.875], [4.509, 6.624, 9.662], [1.655, 0.83, 2.13], [3.154, 8.886, 9.765], [3.721, 4.135, 9.509], [4.351, 7.433, 7.04], [8.105, 1.522, 5.679], [9.26, 8.732, 4.133]], "Si": [[0.327, 8.544, 5.412], [7.561, 4.899, 6.715], [1.222, 1.231, 8.527], [4.458, 9.204, 4.083], [8.164, 7.774, 7.241], [3.116, 2.805, 0.21], [9.708, 4.897, 2.645], [8.476, 1.894, 7.192], [6.465, 8.755, 2.026], [3.529, 6.34, 3.251], [7.671, 1.448, 1.538], [0.622, 5.925, 6.702], [0.451, 0.353, 1.152], [2.695, 1.769, 2.988], [0.154, 3.135, 0.501], [9.11, 7.854, 2.668], [6.974, 9.68, 9.08], [7.585, 4.115, 0.895], [3.862, 0.167, 8.938], [5.334, 8.677, 6.848], [3.802, 7.684, 0.691], [1.649, 4.042, 4.677]]}}, "run_times": ["a learned potential's quench at 7 K/ps in LAMMPS, 4 melts to a run, 4 runs (399 to 404 atoms): 4,891 to 6,106 s each on 4 vCPUs (AMD EPYC).", "a learned potential's quench of 6 small cells in LAMMPS (79 atoms): 407 s on 4 vCPUs (AMD EPYC).", "r²SCAN relaxation, 6 runs (77 to 79 atoms): 17 to 69 s each on 16 vCPUs (AMD EPYC, Intel Xeon).", "r²SCAN single point, 6 runs (77 to 79 atoms): 5 to 11 s each on 16 vCPUs (AMD EPYC).", "HSE06 single point, 6 runs (77 to 79 atoms): 11 to 23 s each on 16 vCPUs (AMD EPYC, Intel Xeon)."]}